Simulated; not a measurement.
{"formula": "Fe8RhS8", "space_group": "Fmmm", "property": "magnetic ground state among collinear orders", "method": {"name": "r²SCAN", "program": "dft", "known_error": "On metals of V to Ni other than oxides and halides in our tests, it told rightly whether a magnet has a net moment or is an antiferromagnet in 82 of 96, made strong magnets' net moments 14% too large on average, and gave moments to 13 of 22 that have no magnetic order. Its competing phases and elements may have used any of our builds. Put on one zero, their energies agreed within 0.13 meV per atom in nine of ten, but about one magnetic run in fifty ended in another state."}, "notes": ["The moments are spins alone, and a site's is that within a sphere whose radius is about 0.4 of its atom's shortest bond.", "A label such as S4 counts that element's sites, in the structure's order.", "Plain r²SCAN's moments in the antiferromagnetic metals that we tested were about right where the measured ones are large, but 1 to 2 μB too high where those are about 2 μB or less. Plain r²SCAN also gives moments, small or large, to many metals that have no magnetic order."], "caution": "Some of these results are doubtful; see the notes after them.", "structure": {"cell": {"a": 10.208, "b": 10.332, "c": 10.651}, "sites": [["Fe", "32p", 0.1231, 0.1208, 0.3722], ["Rh", "4a", 0, 0, 0], ["S", "8f", 0.25, 0.25, 0.25], ["S", "8g", 0.2408, 0, 0], ["S", "8h", 0, 0.245, 0], ["S", "8i", 0, 0, 0.2271]], "relaxed_in": "r²SCAN", "starting_structure": "a guess, made by putting other elements into another crystal's structure, and relaxing or resizing it with learned potentials"}, "values": {"magnetic_order": "antiferromagnetic", "kind_of_order_is_decided_in_this_method": true, "net_moment_μB_per_formula_unit": 0.0, "site_moments_μB": {"Fe": [2.97, -2.97], "S4": [0.15, -0.15]}, "list_of_orders": [{"order": "spins opposed in none of the Fe–Fe pairs at 2.59 Å, none at 3.66 Å, 2/3 at 3.78 Å and 2/3 at 4.58 Å", "energy_meV_per_magnetic_atom": -74}, {"order": "the ground state's order (spins opposed in 1/3 of the Fe–Fe pairs at 2.59 Å, 2/3 at 3.66 Å, 2/3 at 3.78 Å and 1/3 at 4.58 Å)", "energy_meV_per_magnetic_atom": -62}, {"order": "spins opposed in 1/3 of the Fe–Fe pairs at 2.59 Å, 2/3 at 3.66 Å, 2/3 at 3.78 Å and all at 4.58 Å", "energy_meV_per_magnetic_atom": -44}, {"order": "spins opposed in 5/12 of the Fe–Fe pairs at 2.59 Å, 7/12 at 3.66 Å, 7/12 at 3.78 Å and 3/4 at 4.58 Å", "energy_meV_per_magnetic_atom": -15.7}, {"order": "parallel spins on Fe with Rh opposed", "energy_meV_per_magnetic_atom": 0}, {"order": "spins opposed in all of the Fe–Fe pairs at 2.59 Å, none at 3.66 Å, 2/3 at 3.78 Å and 1/3 at 4.58 Å", "energy_meV_per_magnetic_atom": 165}]}, "ground_state": {"method": "r²SCAN", "program": "dft", "energy_above_hull_meV_per_atom": 24}, "notes_on_the_results": {"notes": ["By their coarse meshes of k-points, the list's energies can be several meV off.", "The crystal's relaxation began in space group Fm-3m with 17 atoms in the primitive cell, and didn't keep that symmetry.", "Spins are parallel out to 2.51 Å, and opposed in all of the Fe–Fe pairs at 2.72 Å and in none at 3.54 Å. The spins form (102) layers 1.2 Å apart, two up and two down. In the usual cubic axes of the undistorted crystal, they are (210) layers.", "This is the lowest state found from 22 collinear starts. The list's distances and energies, per Fe, are from rougher runs with fewer k-points, on the structure relaxed from parallel spins. With the two compared states relaxed and with the full k-points, this state lies 120 meV per Fe below the state whose large Fe spins are parallel. The order that is lowest in the list ends 40 meV per Fe above this one. The list leaves out further states, from −14.4 up."]}}